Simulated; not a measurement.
{"formula": "Y6CSe5", "space_group": "C2/m", "property": "orbital make-up of the electronic states", "method": {"name": "r²SCAN, with Löwdin's projections of the states", "program": "our DFT code", "known_error": "In our tests on 61 crystals, our DFT code and VASP agreed within 0.05 eV on a centre and 1 point on a share nine times in ten, but another choice of orbitals often changes a share by 10 to 60% of itself, and typically moves a centre by 0.1 eV, or by 0.3 for an early metal's d and 0.7 for a metal's p."}, "notes": ["Our DFT code projects the states on free atoms' orbitals, made orthogonal by Löwdin's method, and our own script averages over energy, so counts and shares are approximate.", "A shell's centre is the mean energy of the middle 80% of its filled states, over all its element's atoms, and its marks are the means around their 10% and 90% points. Its count includes its share of the bonds, so a formally empty shell has one too.", "Energies are from the Fermi level, and states are counted down to −17 eV. A shell may have gaps between its marks, so its centre is a mean and needn't be a level. Weight in a distant band can pull a mark far out, and the centre too.", "Densities of states are of both spins, and are converged to about 5%, except beside narrow peaks and in dips. Those at the Fermi level are averaged over about 0.1 eV, so beside a steep edge they take in its tail.", "The rest of the states lies in shells that aren't named, such as most elements' outer s, or in no orbital, as between the atoms. Most metals' empty p shells aren't projected on, so their neighbours' counts and shares take in part of that weight.", "The d shell of Y is wide enough to take in part of the neighbours' states, so its weight in the filled states and at the Fermi level can be too high.", "These states are calculated without spin–orbit coupling, which would split Se 4p."], "structure": {"cell": {"a": 6.963, "b": 12.036, "c": 6.937, "beta": 109.43}, "sites": [["Y", "4i", 0.2202, 0, 0.773], ["Y", "8j", 0.2221, 0.1483, 0.2228], ["C", "2a", 0, 0, 0], ["Se", "2d", 0, 0.5, 0.5], ["Se", "4g", 0, 0.3343, 0], ["Se", "4h", 0, 0.1743, 0.5]], "relaxed_in": "r²SCAN", "starting_structure": "a guess, made by putting other elements into another crystal's structure, and relaxing or resizing it with learned potentials"}, "values": {"filled_shells": {"Y 4d": {"electrons_per_atom": 2.1, "centre_eV": null, "lower_mark_eV": null, "upper_mark_eV": -0.3}, "C 2p": {"electrons_per_atom": 3.4, "centre_eV": -2.73, "lower_mark_eV": -3.1, "upper_mark_eV": -2.6}, "Se 4p": {"electrons_per_atom": 4.6, "centre_eV": -4.91, "lower_mark_eV": -6.1, "upper_mark_eV": -3.8}}, "states_at_the_fermi_level_per_eV_per_atom": 0.4, "mean_states_per_eV_per_atom_in_ranges_from_the_fermi_level": {"−1.5 to 0 eV": 0.22, "−0.3 to 0 eV": 0.39, "0 to 0.3 eV": 0.42, "0 to 1.5 eV": 0.49}, "shares_at_the_fermi_level_percent": {"Y 4d": 87, "Se 4p": 7, "C 2p": 1, "the rest": 5}, "states_at_the_fermi_level_per_eV_per_atom_of_its_element": {"Y 4d": 0.7, "C 2p": 0.054, "Se 4p": 0.064}}, "ground_state": {"method": "r²SCAN", "program": "our DFT code", "energy_above_hull_meV_per_atom": 0, "magnetic_order": "none"}, "notes_on_the_results": {"notes": ["Part of Y 4d lies far down, among the s bands, which pull its lower mark down to −10.5 eV, and can pull its centre too, which comes out at −3.70 eV, so neither is given as a value.", "Within 1.5 eV of the Fermi level the density of states, per eV and atom and averaged over about 0.1 eV, is highest (0.77) at +1.45 eV. Within 1.5 eV of the Fermi level it is lowest (0.038) at the lower end of that range."]}, "run_times": {"this_property": ["Our DFT code, r²SCAN single point with density of states (12 atoms, 6×6×6 k-mesh, 1,440-point k-mesh for the density of states): 56 s on 16 vCPUs (AMD EPYC)."]}}